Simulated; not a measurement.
{"formula": "Ba8P5At", "space_group": "I-4", "property": "orbital make-up of the electronic states", "method": {"name": "r²SCAN+rVV10, with Löwdin's projections of the states", "program": "our DFT code", "known_error": "In our tests on 61 crystals, our DFT code and VASP agreed within 0.05 eV on a centre and 1 point on a share nine times in ten, but another choice of orbitals often changes a share by 10 to 60% of itself, and typically moves a centre by 0.1 eV, or by 0.3 for an early metal's d and 0.7 for a metal's p."}, "notes": ["Our DFT code projects the states on free atoms' orbitals, made orthogonal by Löwdin's method, and our own script averages over energy, so counts and shares are approximate.", "A shell's centre is the mean energy of the middle 80% of its filled states, over all its element's atoms, and its marks are the means around their 10% and 90% points. Its count includes its share of the bonds, so a formally empty shell has one too.", "Energies are from the valence-band top, and states are counted down to −17 eV. A shell may have gaps between its marks, so its centre is a mean and needn't be a level. Weight in a distant band can pull a mark far out, and the centre too.", "The shares of the highest filled and the lowest empty state are means over any states that are degenerate with them. Those within 0.3 eV can differ, since a flatter band nearby can outweigh that state.", "The rest of the states lies in shells that aren't named, such as most elements' outer s, or in no orbital, as between the atoms. Most metals' empty p shells aren't projected on, so their neighbours' counts and shares take in part of that weight.", "The empty d shell of Ba is projected on for the shares, and not for the counts.", "The d shell of Ba is wide enough to take in part of the neighbours' states, so its weight in the filled states can be too high.", "These states are calculated without spin–orbit coupling, which would split At 6p and Ba 5p.", "The remaining notes are on the crystal's structure and ground state.", "Nearly all the compounds of At from which the hull is built are copies of like elements' compounds, so a missing competing phase is likelier than usual.", "Spin–orbit coupling, left out unless a result names it, is strong in At. In our r²SCAN tests it raised four astatides' formation energies by 0.2 eV per At atom, lowered KAtF₄'s by as much, and narrowed the astatides' gaps by up to 0.9 eV.", "The gap in r²SCAN+rVV10 is typically 20 to 30% too narrow, by our tests."], "structure": {"cell": {"a": 9.927, "c": 9.82}, "sites": [["Ba", "8g", 0.0635, 0.3056, 0.9314], ["Ba", "8g", 0.0836, 0.1598, 0.3129], ["P", "2a", 0, 0, 0], ["P", "8g", 0.1346, 0.2437, 0.6238], ["At", "2c", 0, 0.5, 0.25]], "relaxed_in": "r²SCAN+rVV10", "starting_structure": "a guess, made by putting other elements into another crystal's structure, with its cell estimated from like compounds, by learned potentials and a fit to DFT's volumes"}, "values": {"filled_shells": {"Ba 5p": {"electrons_per_atom": 6.0, "centre_eV": -13.07, "lower_mark_eV": -13.6, "upper_mark_eV": -12.6}, "P 3p": {"electrons_per_atom": 5.0, "centre_eV": -0.75, "lower_mark_eV": -1.4, "upper_mark_eV": -0.2}, "At 6p": {"electrons_per_atom": 5.7, "centre_eV": -3.99, "lower_mark_eV": null, "upper_mark_eV": -3.7}}, "shares_within_0.3_eV_of_the_valence_band_top_percent": {"P 3p": 75, "Ba 5d": 19, "At 6p": 1, "the rest": 6}, "shares_within_0.3_eV_of_the_conduction_band_bottom_percent": {"Ba 5d": 91, "P 3p": 3, "the rest": 6}, "shares_of_the_highest_filled_state_percent": {"P 3p": 83, "Ba 5d": 9, "At 6p": 2, "the rest": 5}, "shares_of_the_lowest_empty_state_percent": {"Ba 5d": 96, "the rest": 4}}, "ground_state": {"method": "r²SCAN+rVV10", "program": "our DFT code", "energy_above_hull_meV_per_atom": 0, "magnetic_order": "none"}, "notes_on_the_results": {"notes": ["Part of At 6p lies far down, among the s bands, which pull its lower mark down to −4.1 eV, so that isn't given as a value.", "The highest energy at which Ba 5p holds most of the states is −12.63 eV, and the next band begins 4.15 eV above that."]}, "run_times": {"this_property": ["Our DFT code, r²SCAN+rVV10 single point with density of states, 2 runs (14 atoms, 4×4×4 k-mesh, 8×8×8 k-mesh for the density of states): 36 to 41 s each on 16 vCPUs (AMD EPYC).", "Of these, the runs added for the analysis of the shells (methods run: r²SCAN+rVV10) used 11 vCPU-minutes.", "Of these, the runs added for the analysis of the band edges (methods run: r²SCAN+rVV10) used 9.6 vCPU-minutes.", "A calculation may also rest on runs that weren't added for it."]}}